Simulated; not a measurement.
{"formula": "Fr2VAs2", "space_group": "Ibam", "property": "a calculation that gave no result", "of": {"calculation": "an absorption spectrum", "settings": {"gap": "HSE06", "wavelength": 589, "thickness": 500}}, "method": {"name": "an absorption spectrum, for the crystal as relaxed in r²SCAN+rVV10", "program": "dft"}, "notes": ["The remaining notes are on the crystal's structure and ground state.", "Nearly all the compounds of Fr from which the hull is built are copies of like elements' compounds, so a missing competing phase is likelier than usual.", "r²SCAN+rVV10 can choose the wrong magnetic order, or give one to a crystal that really has none."], "caution": "The crystal's structure or ground state is in some doubt; see the notes after the results.", "structure": {"cell": {"a": 7.853, "b": 14.708, "c": 6.371}, "sites": [["Fr", "8j", 0.155, 0.344, 0], ["V", "4a", 0, 0, 0.25], ["As", "8j", 0.1639, 0.0879, 0]], "relaxed_in": "r²SCAN+rVV10", "starting_structure": "a guess, made by putting other elements into another crystal's structure, with its cell estimated from like compounds, by learned potentials and a fit to DFT's volumes"}, "ground_state": {"method": "r²SCAN+rVV10", "program": "dft", "energy_above_hull_meV_per_atom": 0, "magnetic_order": "antiferromagnetic", "kind_of_order_is_decided_in_this_method": false}, "notes_on_the_results": {"notes": ["It was stopped before it finished.", "The remaining notes are on the crystal's structure and ground state.", "The magnetic order is undecided, since the lowest states are too close to rank with confidence.", "The ground state's band edges weren't searched for again with spin–orbit coupling, so its gap with that may be too wide.", "Calculated moments can open a gap as narrow as this crystal's in one that is really a metal, as r²SCAN's do in TaSe₂, though a real gap may also be wider."]}, "run_times": {"this_calculation": ["r²SCAN+rVV10 single point with independent-particle optics, unfinished (20 atoms, 128 k-points, 144 empty bands, spin-polarised): 5.0 h on 16 vCPUs (Intel Xeon)."]}}